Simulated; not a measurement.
{"material": "R-3c Ga₂O₃(01-12) on Pnna GeAsSe(001)", "family": "junctions of semiconductors and insulators", "design": {"substrate": "GeAsSe", "film": "Ga2O3 R-3c", "fit": 1}, "method": "One abrupt interface between two stoichiometric slabs in vacuum, at 0 K, with the film strained to the substrate. Indices are on the axes of each space group's standard setting. Each crystal was relaxed beforehand in r²SCAN+rVV10 in VASP. The learned potential PET-MAD ranked its faces and endings, and with D3 chose the arrangement, and but for magnetic metals and some other magnets set the film's thinning and inner displacements and each slab's far face, which DFT holds as they are. r²SCAN+rVV10 in our DFT code (PAW, 480 eV, dipole correction) relaxed up to 6 Å on each side of the interface, and the same atoms of each slab alone, for up to three pairs of endings. The values are those of the pair with the highest work of separation less the cost of its two cuts, which is the potential's less what the bare slabs gain in DFT. Band edges are those of the unstrained bulk crystals in HSE06, plus any spin–orbit shift from r²SCAN in VASP, lined up by the atoms' potentials in each slab's middle, and followed to the interface along any field there.", "check_against_measurements": {"summary": "The valence offsets were compared with published measurements on 103 pairs, whatever face was measured, and the conduction offsets on 40, many of them derived from measured gaps. They were 0.91 and 0.93 eV off (root mean square). Half of the valence offsets were within 0.38 eV, but 19 missed by over 1 eV, and the worst by 3.9 eV. Sorted afterwards, those with a face that is said to be made neutral by a partly filled plane, or with a warning of a field, did no better than predicting no change, and those with a gap of over 6 eV were about 1.2 eV off. The work and the dipole are unchecked. About a fifth of the library was added after this comparison: most of its magnets, ordered alloys and semimetals, every crystal of over 24 atoms, and those with Pr, Nd or a noble gas.", "properties": {"valence offset": {"bar": "missed, with a mean error in a change of 0.92 eV, against a bar of 0.35 and 1.76 for predicting no change", "least_change_taken_as_resolved": "0.95 eV"}, "conduction offset": {"bar": "missed, with a mean error in a change of 0.70 eV, against a bar of 0.35 and 1.42 for predicting no change", "least_change_taken_as_resolved": "0.95 eV"}}}, "known_limit": "Our DFT code often warns that a k-mesh, which is shifted off Γ, lacks the crystal's symmetry. For 107 bulk crystals with that warning, the HSE06 gaps were within 0.1 eV of VASP's. Its effect on the slabs is untested.", "warnings": ["Nothing tests how far the two crystals would react in time, or whether this interface could be grown. Other faces, endings or oxygen contents can give very different values."], "substrate": {"formula": "GeAsSe", "space_group": "Pnna", "lattice_lengths_A": [5.091, 10.189, 11.843], "face": "(001)", "cells_in_the_ending": 1, "outer_planes_before_relaxing": "As₂Se₂, Ge₃ at 1.6 Å, Ge at 1.8 Å", "on_the_relaxed_bare_face": "each element's outermost atom lies at a depth of 0.0 Å for Se, 0.3 Å for As and 1.5 Å for Ge", "hse06_gap_eV": 2.28, "r2scan_rvv10_gap_without_spin_orbit_coupling_eV": 1.83, "spin_orbit_coupling_included": true, "bare_ionisation_energy_eV": 6.04, "bare_electron_affinity_eV": 3.76}, "film": {"formula": "Ga2O3", "space_group": "R-3c", "lattice_lengths_A": [4.985, 4.985, 13.421], "face": "(01-12)", "cells_in_the_ending": 1, "outer_planes_before_relaxing": "O₂, Ga₂ at 0.3 Å, O₂ at 1.1 Å, Ga₂ at 1.9 Å", "on_the_relaxed_bare_face": "each element's outermost atom lies at a depth of 0.0 Å for O and 0.4 Å for Ga", "note": "The lattice lengths are the unstrained crystal's, and the bare levels the strained film's.", "hse06_gap_eV": 4.63, "r2scan_rvv10_gap_without_spin_orbit_coupling_eV": 3.53, "spin_orbit_coupling_included": true, "bare_ionisation_energy_eV": 8.11, "bare_electron_affinity_eV": 3.48}, "fit": "2 cells of Ga₂O₃(01-12) on 1 of GeAsSe(001), with [2-1-10] along [100], in 51.9 Å² and 148 atoms; the film is strained by +2.1% and −4.2% in the plane and +1.3% along its normal", "values": {"valence_offset_eV": -1.16, "conduction_offset_eV": 1.2, "work_of_separation_J_per_m2": 0.53, "shortest_distance_across_A": 2.74, "interface_dipole_eV": 0.92, "alignment": "straddling (type I), with the lower conduction edge in GeAsSe and the higher valence edge in GeAsSe"}, "standard_errors": {}, "definitions": {"valence_offset_eV": "The film's valence edge less the substrate's.", "conduction_offset_eV": "The film's conduction edge less the substrate's.", "work_of_separation_J_per_m2": "The energy to part the interface into two relaxed slabs, with the film still strained.", "shortest_distance_across_A": "The shortest distance between an atom of the substrate and one of the film.", "interface_dipole_eV": "How far joining raises the film's levels against the substrate's, from where a common vacuum level puts them."}, "search": ["the learned potential PET-MAD, with D3's dispersion, relaxed 32 placings, and has a work of separation of 0.54 J/m² for this one", "GeAsSe ends, before relaxing and in one cell of its face, in As₂Se₂, Ge₃ at 1.6 Å, Ge at 1.8 Å", "Ga₂O₃ ends, before relaxing and in one cell of its face, in O₂, Ga₂ at 0.3 Å, O₂ at 1.1 Å, Ga₂ at 1.9 Å"], "other_endings": [], "bonding": "shortest distance across 2.74 Å (Ga–Se, the film's atom first); contacts within 1.17 times their covalent radii and 0.7 Å of both atoms' shortest: Ga–Se 3.9 per nm² at 2.74–2.79 Å", "structure": {"cell_A": [[5.091, 0.0, 0.0], [0.0, 10.189, 0.0], [0.0, 0.0, 53.76]], "symbols": "Se Se As As Ge Ge Ge Ge As As Se Se Se Se As As Ge Ge Ge Ge As As Se Se Se Se As As Ge Ge Ge Ge As As Se Se Se Se As As Ge Ge Ge Ge As As Se Se O O Ga Ga O O Ga Ga O O O O Ga Ga O O Ga Ga O O O O Ga Ga O O Ga Ga O O O O Ga Ga O O Ga Ga O O O O Ga Ga O O Ga Ga O O O O Ga Ga O O Ga Ga O O O O Ga Ga O O Ga Ga O O O O Ga Ga O O Ga Ga O O O O Ga Ga O O Ga Ga O O O O Ga Ga O O Ga Ga O O", "substrate_atoms": 48, "positions_from_the_learned_potential_A": [[4.74, 1.58, 6.79], [2.9, 8.61, 6.79], [0.4, 5.96, 7.07], [2.15, 4.23, 7.07], [3.82, 10.19, 8.27], [1.52, 7.64, 8.47], [1.03, 2.56, 8.47], [3.82, 5.1, 8.67], [0.41, 9.31, 9.87], [2.15, 0.88, 9.87], [4.72, 3.49, 10.14], [2.92, 6.7, 10.14], [0.36, 6.69, 12.77], [2.18, 3.5, 12.77], [4.69, 0.87, 13.0], [2.95, 9.32, 13.0], [1.27, 5.09, 14.25], [3.6, 2.55, 14.43], [4.04, 7.64, 14.43], [1.27, 0.0, 14.6], [4.69, 4.22, 15.86], [2.95, 5.97, 15.86], [0.36, 8.6, 16.09], [2.18, 1.59, 16.09], [4.73, 1.59, 18.69], [2.91, 8.6, 18.69], [0.4, 5.97, 18.92], [2.15, 4.22, 18.92], [3.82, 0.0, 20.18], [1.5, 7.64, 20.35], [1.05, 2.55, 20.35], [3.82, 5.09, 20.53], [0.4, 9.32, 21.78], [2.15, 0.87, 21.78], [4.73, 3.5, 22.01], [2.91, 6.69, 22.01], [0.31, 6.67, 24.59], [2.26, 3.49, 24.62], [4.7, 0.9, 24.94], [2.99, 9.33, 24.93], [1.28, 5.09, 26.05], [3.6, 2.58, 26.37], [4.08, 7.63, 26.33], [1.3, 0.02, 26.47], [4.74, 4.27, 27.72], [2.92, 5.96, 27.68], [0.65, 8.42, 27.86], [1.97, 1.74, 27.92], [3.25, 4.1, 46.97], [4.37, 6.65, 46.97], [4.87, 4.9, 46.54], [2.74, 2.35, 46.54], [1.57, 6.12, 45.94], [0.95, 3.57, 45.94], [2.48, 4.67, 45.12], [0.03, 7.21, 45.12], [4.29, 5.38, 44.7], [3.32, 2.83, 44.71], [0.76, 7.07, 43.33], [1.76, 4.53, 43.33], [2.53, 2.69, 42.97], [5.08, 5.24, 42.97], [4.07, 3.84, 42.19], [3.54, 6.39, 42.19], [5.09, 2.45, 41.4], [2.52, 5.0, 41.4], [1.77, 3.16, 41.07], [0.75, 5.71, 41.07], [3.29, 4.84, 39.63], [4.32, 7.39, 39.63], [5.07, 5.55, 39.3], [2.54, 3.0, 39.3], [1.53, 6.7, 38.51], [0.99, 4.16, 38.51], [2.54, 5.31, 37.72], [5.07, 2.76, 37.72], [4.32, 6.02, 37.39], [3.29, 3.47, 37.39], [0.75, 2.6, 35.95], [1.77, 5.15, 35.95], [2.52, 3.31, 35.62], [5.09, 5.86, 35.62], [4.07, 4.47, 34.86], [3.54, 7.01, 34.85], [5.08, 3.07, 34.07], [2.52, 5.63, 34.07], [1.76, 3.78, 33.72], [0.75, 6.33, 33.71], [3.31, 5.48, 32.33], [4.31, 2.94, 32.34], [0.01, 6.2, 31.92], [2.51, 3.63, 31.95], [1.55, 7.3, 31.1], [0.96, 4.76, 31.11], [2.68, 5.94, 30.5], [4.92, 3.4, 30.5], [4.35, 6.72, 30.09], [3.24, 4.17, 30.1], [3.25, 9.19, 46.97], [4.37, 1.55, 46.97], [4.87, 10.0, 46.54], [2.74, 7.45, 46.54], [1.57, 1.02, 45.94], [0.95, 8.66, 45.94], [2.48, 9.76, 45.12], [0.03, 2.12, 45.12], [4.29, 0.29, 44.7], [3.32, 7.93, 44.71], [0.76, 1.98, 43.33], [1.76, 9.62, 43.33], [2.53, 7.79, 42.97], [5.08, 0.14, 42.97], [4.07, 8.94, 42.19], [3.54, 1.3, 42.19], [5.09, 7.55, 41.4], [2.52, 10.09, 41.4], [1.77, 8.25, 41.07], [0.75, 0.61, 41.07], [3.29, 9.93, 39.63], [4.32, 2.29, 39.63], [5.07, 0.45, 39.3], [2.54, 8.09, 39.3], [1.53, 1.61, 38.51], [0.99, 9.25, 38.51], [2.54, 0.22, 37.72], [5.07, 7.86, 37.72], [4.32, 0.92, 37.39], [3.29, 8.56, 37.39], [0.75, 7.7, 35.95], [1.77, 0.06, 35.95], [2.52, 8.4, 35.62], [5.09, 0.76, 35.62], [4.07, 9.56, 34.85], [3.54, 1.92, 34.85], [5.08, 8.17, 34.05], [2.53, 0.52, 34.05], [1.76, 8.88, 33.7], [0.76, 1.23, 33.71], [3.32, 0.39, 32.32], [4.29, 8.04, 32.32], [0.03, 1.09, 31.92], [2.49, 8.75, 31.9], [1.57, 2.2, 31.13], [0.96, 9.85, 31.1], [2.72, 0.86, 30.44], [4.89, 8.51, 30.45], [4.39, 1.65, 30.08], [3.23, 9.28, 30.07]], "relaxed_positions_A": [[4.74, 1.58, 6.79], [2.9, 8.61, 6.79], [0.4, 5.96, 7.07], [2.15, 4.23, 7.07], [3.82, 10.19, 8.27], [1.52, 7.64, 8.47], [1.03, 2.56, 8.47], [3.82, 5.1, 8.67], [0.41, 9.31, 9.87], [2.15, 0.88, 9.87], [4.72, 3.49, 10.14], [2.92, 6.7, 10.14], [0.36, 6.69, 12.77], [2.18, 3.5, 12.77], [4.69, 0.87, 13.0], [2.95, 9.32, 13.0], [1.27, 5.09, 14.25], [3.6, 2.55, 14.43], [4.04, 7.64, 14.43], [1.27, 0.0, 14.6], [4.69, 4.22, 15.86], [2.95, 5.97, 15.86], [0.36, 8.6, 16.09], [2.18, 1.59, 16.09], [4.73, 1.59, 18.69], [2.91, 8.6, 18.69], [0.4, 5.97, 18.92], [2.15, 4.22, 18.92], [3.82, 0.0, 20.18], [1.5, 7.64, 20.35], [1.05, 2.55, 20.35], [3.82, 5.09, 20.53], [0.4, 9.32, 21.78], [2.15, 0.87, 21.78], [4.73, 3.5, 22.01], [2.91, 6.69, 22.01], [0.32, 6.68, 24.56], [2.24, 3.46, 24.6], [4.7, 0.89, 24.92], [2.98, 9.34, 24.91], [1.28, 5.09, 26.01], [3.61, 2.57, 26.34], [4.07, 7.63, 26.3], [1.3, 0.02, 26.47], [4.74, 4.27, 27.68], [2.93, 5.95, 27.65], [0.63, 8.42, 27.86], [1.99, 1.74, 27.92], [3.25, 4.1, 46.98], [4.37, 6.65, 46.98], [4.87, 4.91, 46.54], [2.74, 2.36, 46.54], [1.57, 6.12, 45.95], [0.95, 3.58, 45.95], [2.48, 4.67, 45.13], [0.04, 7.22, 45.13], [4.29, 5.39, 44.71], [3.32, 2.84, 44.71], [0.76, 7.08, 43.34], [1.76, 4.53, 43.34], [2.53, 2.7, 42.98], [5.08, 5.25, 42.98], [4.07, 3.85, 42.2], [3.54, 6.4, 42.2], [5.09, 2.46, 41.41], [2.52, 5.01, 41.41], [1.77, 3.17, 41.08], [0.75, 5.71, 41.08], [3.29, 4.85, 39.64], [4.32, 7.39, 39.64], [5.07, 5.55, 39.31], [2.54, 3.01, 39.31], [1.53, 6.71, 38.52], [0.99, 4.16, 38.52], [2.54, 5.32, 37.73], [5.07, 2.77, 37.73], [4.32, 6.02, 37.4], [3.29, 3.48, 37.4], [0.75, 2.61, 35.96], [1.77, 5.16, 35.96], [2.52, 3.32, 35.63], [5.09, 5.86, 35.63], [4.07, 4.47, 34.86], [3.54, 7.02, 34.86], [5.09, 3.08, 34.08], [2.52, 5.63, 34.08], [1.76, 3.79, 33.72], [0.75, 6.33, 33.71], [3.31, 5.49, 32.35], [4.3, 2.94, 32.35], [0.01, 6.2, 31.93], [2.51, 3.63, 31.96], [1.54, 7.3, 31.11], [0.97, 4.76, 31.11], [2.68, 5.93, 30.53], [4.92, 3.39, 30.52], [4.34, 6.72, 30.1], [3.25, 4.16, 30.13], [3.25, 9.2, 46.98], [4.37, 1.56, 46.98], [4.87, 10.0, 46.54], [2.74, 7.45, 46.54], [1.57, 1.03, 45.95], [0.95, 8.67, 45.95], [2.48, 9.77, 45.13], [0.04, 2.13, 45.13], [4.29, 0.29, 44.71], [3.32, 7.93, 44.71], [0.76, 1.98, 43.34], [1.76, 9.63, 43.34], [2.53, 7.79, 42.98], [5.08, 0.15, 42.98], [4.07, 8.94, 42.2], [3.54, 1.3, 42.2], [5.09, 7.55, 41.41], [2.52, 10.1, 41.41], [1.77, 8.26, 41.08], [0.75, 0.62, 41.08], [3.29, 9.94, 39.64], [4.32, 2.3, 39.64], [5.07, 0.46, 39.31], [2.54, 8.1, 39.31], [1.53, 1.61, 38.52], [0.99, 9.26, 38.52], [2.54, 0.22, 37.73], [5.07, 7.86, 37.73], [4.32, 0.93, 37.4], [3.29, 8.57, 37.4], [0.75, 7.7, 35.96], [1.77, 0.06, 35.96], [2.52, 8.41, 35.63], [5.09, 0.77, 35.63], [4.07, 9.57, 34.86], [3.54, 1.92, 34.86], [5.08, 8.18, 34.06], [2.53, 0.53, 34.07], [1.76, 8.88, 33.71], [0.76, 1.24, 33.72], [3.31, 0.4, 32.33], [4.29, 8.04, 32.33], [0.02, 1.08, 31.94], [2.49, 8.75, 31.91], [1.56, 2.21, 31.14], [0.96, 9.85, 31.11], [2.72, 0.86, 30.46], [4.89, 8.51, 30.47], [4.39, 1.64, 30.1], [3.24, 9.28, 30.08]], "largest_force_eV_per_A": 0.042}, "run_times": ["structure search with the learned potential PET-MAD and D3 (148 atoms): 558 s on 16 vCPUs (AMD EPYC).", "r²SCAN+rVV10 potentials and edges of a bulk crystal in our DFT code, 2 runs (10 to 24 atoms): 5 to 32 s each on 16 vCPUs (AMD EPYC, Intel Xeon).", "HSE06 band edges of a bulk crystal in our DFT code (24 atoms): 33 s on 60 vCPUs (Intel Xeon).", "HSE06 band edges of a bulk crystal in our DFT code (10 atoms): 7 s on 16 vCPUs (AMD EPYC).", "r²SCAN+rVV10 relaxation of a slab in our DFT code, 3 runs (48 to 148 atoms): 26 to 507 s each on 16 vCPUs (AMD EPYC, Intel Xeon).", "r²SCAN+rVV10 single point of a slab in our DFT code, 3 runs (48 to 148 atoms): 18 to 122 s each on 16 vCPUs (AMD EPYC)."]}